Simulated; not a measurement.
{"formula": "Cs2Ce4Cu4S9", "space_group": "C2/m", "property": "orbital make-up of the electronic states", "method": {"name": "r²SCAN, with Löwdin's projections of the states", "program": "our DFT code", "known_error": "In our tests on 61 crystals, our DFT code and VASP agreed within 0.05 eV on a centre and 1 point on a share nine times in ten, but another choice of orbitals often changes a share by 10 to 60% of itself, and typically moves a centre by 0.1 eV, or by 0.3 for an early metal's d and 0.7 for a metal's p."}, "notes": ["Our DFT code projects the states on free atoms' orbitals, made orthogonal by Löwdin's method, and our own script averages over energy, so counts and shares are approximate.", "A shell's centre is the mean energy of the middle 80% of its filled states, over all its element's atoms, and its marks are the means around their 10% and 90% points. Its count includes its share of the bonds, so a formally empty shell has one too.", "Energies are from the Fermi level, and states are counted down to −12 eV, or −17 for Cs 5p, Ce 5d and S 3p. A shell may have gaps between its marks, so its centre is a mean and needn't be a level. Weight in a distant band can pull a mark far out, and the centre too.", "Densities of states are of both spins, and are converged to about 5%, except beside narrow peaks and in dips. Those at the Fermi level are averaged over about 0.1 eV, so beside a steep edge they take in its tail.", "The empty d shell of Cs isn't projected on, though those of Ca, Sr and Ba are. So the other atoms' figures take in part of that weight, and can read up to about a fifth higher than they would beside one of those three.", "The rest of the states lies in shells that aren't named, such as most elements' outer s, or in no orbital, as between the atoms. Most metals' empty p shells aren't projected on, so their neighbours' counts and shares take in part of that weight.", "The d shell of Ce is wide enough to take in part of the neighbours' states, so its weight in the filled states and at the Fermi level can be too high.", "These states are calculated without spin–orbit coupling, which would split Ce 4f and Cs 5p.", "The remaining notes are on the crystal's structure and ground state.", "r²SCAN leaves the 4f electron of trivalent Ce at the Fermi level, which can make an insulator a metal. A partly filled 4f shell has several states in r²SCAN, and a calculation can end in one that is up to 0.1 eV per atom above the lowest.", "r²SCAN can give a metal moments that are too large, or that the real one lacks, and can choose the wrong order."], "caution": "The crystal's structure or ground state is in some doubt; see the notes after the results.", "structure": {"cell": {"a": 14.3, "b": 4.082, "c": 16.884, "beta": 107.07}, "sites": [["Cs", "4i", 0.0301, 0, 0.7631], ["Ce", "4i", 0.228, 0, 0.6016], ["Ce", "4i", 0.3481, 0, 0.9485], ["Cu", "4i", 0.2275, 0, 0.2071], ["Cu", "4i", 0.4288, 0, 0.5362], ["S", "2a", 0, 0, 0], ["S", "4i", 0.1404, 0, 0.4289], ["S", "4i", 0.2944, 0, 0.0982], ["S", "4i", 0.3322, 0, 0.7751], ["S", "4i", 0.4033, 0, 0.3898]], "relaxed_in": "r²SCAN", "starting_structure": "a guess, made by putting other elements into a known structure and scaling its cell"}, "values": {"filled_shells": {"Cs 5p": {"electrons_per_atom": 6.0, "centre_eV": -9.31, "lower_mark_eV": -9.6, "upper_mark_eV": -8.9}, "Ce 5d": {"electrons_per_atom": 1.8, "centre_eV": null, "lower_mark_eV": null, "upper_mark_eV": -2.0}, "Ce 4f": {"electrons_per_atom": 1.2, "centre_eV": -0.47, "lower_mark_eV": -2.7, "upper_mark_eV": 0.0}, "Cu 3d": {"electrons_per_atom": 9.7, "centre_eV": -2.71, "lower_mark_eV": -4.4, "upper_mark_eV": -1.5}, "S 3p": {"electrons_per_atom": 4.8, "centre_eV": -3.8, "lower_mark_eV": -5.3, "upper_mark_eV": -1.8}}, "states_at_the_fermi_level_per_eV_per_atom": null, "mean_states_per_eV_per_atom_in_ranges_from_the_fermi_level": {"−1.5 to 0 eV": 0.37, "−0.3 to 0 eV": 0.35, "0 to 0.3 eV": 0.065, "0 to 1.5 eV": 0.85}, "shares_at_the_fermi_level_percent": {"Ce 4f": 94, "Ce 5d": 4, "Cu 3d": 1, "S 3p": 1, "the rest": 1}, "states_at_the_fermi_level_per_eV_per_atom_of_its_element": null}, "ground_state": {"method": "r²SCAN", "program": "our DFT code", "energy_above_hull_meV_per_atom": 35, "magnetic_order": "ferromagnetic", "kind_of_order_is_decided_in_this_method": false}, "notes_on_the_results": {"notes": ["Part of Ce 5d lies far down, among the s bands, which pull its lower mark down to −12.7 eV, and can pull its centre too, which comes out at −4.74 eV, so neither is given as a value.", "No value is given for the states at the Fermi level, since the states vary too steeply with energy there for an average to describe them.", "Within 1.5 eV of the Fermi level the density of states, per eV and atom and averaged over about 0.1 eV, is highest (2.78) at the upper end of that range. Unaveraged, it is under 0.002, as in a gap or a very light band, from about −0.89 to −0.49 eV.", "The remaining notes are on the crystal's structure and ground state.", "The magnetic order is undecided, since the lowest states are too close to rank with confidence.", "The ground state's bands, in r²SCAN, touch or overlap only slightly, and that functional can close a real gap."]}, "run_times": {"this_property": ["Our DFT code, r²SCAN single point with density of states (19 atoms, 9×9×9 k-mesh, 17×17×17 k-mesh for the density of states, spin-polarised): 41 min on 16 vCPUs (Intel Xeon)."]}}